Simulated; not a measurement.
{"property": "energy of slip along a plane", "host": "SiC", "host_structure": "4H", "slip": "slip by 1/3[-1 1 0 0] on (0 0 0 1), in the glide set", "series": ["The slip by 1/3[-1 1 0 0] on (0 0 0 1), in the glide set in 4H crystals", "Slip in 4H-SiC"], "definition": "It's the generalised stacking-fault energy: the excess over the perfect crystal, for each unit of area, as the crystal above a plane slips on that below. Its highest value is the unstable fault energy, and isn't a dislocation's Peierls barrier. On the straight path the atoms and the cell relax only along the normal. No atom relaxes along the vector, and the plane keeps its smallest cell, so a lower route may exist. Where the plane has unlike gaps between its layers of atoms, the curve is for one of them, which the structure shows.", "method": "r²SCAN, with plane waves and PAW, in a leaning periodic cell of 16 atoms with no vacuum, and one slip plane in its 20 Å. The learned potential PET-MAD mapped 77 shifts, up to 0.6 Å to either side of the straight path. It found no route over 4% lower, and r²SCAN's top fell by under 2% when it was shaken and freed sideways. The plane waves faded out smoothly about a cutoff of 390 eV, with Gaussian smearing of 0.05 eV, and energies are taken to zero width. It was relaxed on 9×9×1 k-points, and its energy is on 15×15×1. The DFT code's search for lower electronic states ran on each final structure, and included magnetic ones. HSE06, PBEsol and LDA repeated the highest points and the end as single points on r²SCAN's structures, at 390, 390 and 390 eV. The structures were scaled by 1.000 for PBEsol and 0.994 for LDA, which brings the pure host to that functional's own volume. HSE06 took the coarser mesh, and its energies add r²SCAN's change from that to the finer one. There is no spin–orbit coupling, and no vibration or temperature. Neighbours are listed out to 2.30 Å, or to 1.22 times the nearest one's distance if that is more.", "known_errors": "The energy of slip hasn't been checked against measurements. Cells half as long again moved six curves' tops by 0.3% on average. A search on a wider grid, with about four times the points, found no lower unbroken path for any of 20 curves drawn at random.", "geometry_r2SCAN": {"vector_in_the_printed_cells_ang": [0.0, -1.777, 0.0], "its_length_ang": 1.777, "gap_between_the_atomic_planes_ang": 0.624}, "straight_path": {"highest_energy_mJ_per_m2": {"r2SCAN": 3120, "HSE06": 3187, "PBEsol": 3001, "LDA": 3097}, "its_share_of_the_vector": 0.5, "steepest_slope_r2SCAN_GPa": 55.8, "curve_r2SCAN": {"share_of_the_vector": [0.1, 0.2, 0.3, 0.4, 0.5, 0.6, 0.7, 0.8, 0.9, 1.0], "energy_mJ_per_m2": [449, 1381, 2295, 2910, 3120, 2898, 2280, 1375, 458], "restoring_stress_GPa": [44.5, 55.61, 44.66, 23.76, -0.39, -24.23, -44.47, -54.86, -43.71, -0.01], "expansion_along_the_normal_ang": [0.02, 0.05, 0.08, 0.11, 0.12, 0.11, 0.08, 0.05, 0.02, 0.0], "gap_on_the_mesh_eV": [2.36, 1.45, 0.73, 0.33, 0.22, 0.35, 0.73, 1.33, 2.07, 2.47], "shortest_distance_across_the_plane_ang": ["C–Si 1.81", "C–Si 1.77", "C–Si 1.75", "C–Si 1.74", "C–Si 1.74", "C–Si 1.74", "C–Si 1.75", "C–Si 1.78", "C–Si 1.82", "C–Si 1.89"]}, "at_the_highest_point_r2SCAN": {"on_the_coarser_mesh_mJ_per_m2": 3121, "nearest_inequivalent_atoms": [{"element": "C", "height_ang": -2.89, "neighbours_ang": "1 Si at 1.881, 3 Si at 1.886", "bader_charge_e": -2.89}, {"element": "Si", "height_ang": -2.26, "neighbours_ang": "1 C at 1.854, 3 C at 1.886", "bader_charge_e": 2.91}, {"element": "C", "height_ang": -0.4, "neighbours_ang": "2 Si at 1.738, 1 Si at 1.854", "bader_charge_e": -2.82}, {"element": "Si", "height_ang": 0.4, "neighbours_ang": "2 C at 1.738, 1 C at 1.865", "bader_charge_e": 2.81}, {"element": "C", "height_ang": 2.27, "neighbours_ang": "1 Si at 1.865, 3 Si at 1.885", "bader_charge_e": -2.92}, {"element": "Si", "height_ang": 2.9, "neighbours_ang": "4 C at 1.886", "bader_charge_e": 2.89}], "cell_ang": [[3.078, 0.0, 0.0], [1.539, 2.665, 0.0], [0.0, -0.888, 20.268]], "atoms_ang": ["Si 3.078 0.000 0.332", "C 3.078 0.000 2.213", "Si 1.539 0.888 2.851", "C 1.539 0.888 4.739", "Si 3.078 0.000 5.371", "C 3.078 0.000 7.252", "Si 3.078 1.777 7.885", "C 3.078 1.777 9.739", "Si 1.539 1.777 10.547", "C 1.539 1.777 12.412", "Si 1.539 0.000 13.041", "C 1.539 0.000 14.929", "Si 1.539 1.777 15.561", "C 1.539 1.777 17.442", "Si 3.078 0.888 18.081", "C 3.078 0.888 19.968"]}}, "energy_at_the_straight_path's_end_mJ_per_m2": {"HSE06": 16.5}, "perfect_crystal_r2SCAN": {"space_group": "P6_3mc (186)", "unstrained_cell_to_which_the_indices_refer": {"a_ang": 3.078, "b_ang": 3.078, "c_ang": 10.076, "alpha": 90.0, "beta": 90.0, "gamma": 120.0}, "bulk_modulus_at_fixed_shape_and_sites_GPa": 227, "unstrained_gap_eV": 2.61, "atoms": [{"element": "Si", "neighbours_ang": "3 C at 1.883, 1 C at 1.889", "bader_charge_e": 2.9}, {"element": "C", "neighbours_ang": "4 Si at 1.887", "bader_charge_e": -2.89}, {"element": "Si", "neighbours_ang": "3 C at 1.886, 1 C at 1.895", "bader_charge_e": 2.89}, {"element": "C", "neighbours_ang": "3 Si at 1.883, 1 Si at 1.895", "bader_charge_e": -2.89}]}, "run_times": ["r²SCAN relaxation of the perfect crystal, in the DFT code (8 atoms): 12 s on 8 vCPUs (AMD EPYC).", "a search of paths of slip on the learned potential PET-MAD (16 atoms): 25 s on 16 vCPUs (Intel Xeon).", "r²SCAN single points of the perfect crystal, in the DFT code (16 atoms): 12 s on 8 vCPUs (AMD EPYC).", "r²SCAN relaxations and single points along a slip, in the DFT code, 2 runs (16 atoms): 26 to 110 s each on 16 vCPUs (AMD EPYC).", "HSE06 single points on r²SCAN's structures, in the DFT code (16 atoms): 21 s on one H200.", "PBEsol search for the perfect crystal's volume, in the DFT code (8 atoms): 4 s on 8 vCPUs (AMD EPYC).", "PBEsol single points on r²SCAN's structures, in the DFT code (16 atoms): 14 s on 16 vCPUs (AMD EPYC).", "LDA search for the perfect crystal's volume, in the DFT code (8 atoms): 5 s on 8 vCPUs (AMD EPYC).", "LDA single points on r²SCAN's structures, in the DFT code (16 atoms): 13 s on 16 vCPUs (AMD EPYC)."]}